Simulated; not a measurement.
{"formula": "TiTa3S6", "space_group": "P6_322", "property": "orbital make-up of the electronic states", "method": {"name": "r²SCAN, with Löwdin's projections of the states", "program": "our DFT code", "known_error": "In our tests on 61 crystals, our DFT code and VASP agreed within 0.05 eV on a centre and 1 point on a share nine times in ten, but another choice of orbitals often changes a share by 10 to 60% of itself, and typically moves a centre by 0.1 eV, or by 0.3 for an early metal's d and 0.7 for a metal's p."}, "notes": ["Our DFT code projects the states on free atoms' orbitals, made orthogonal by Löwdin's method, and our own script averages over energy, so counts and shares are approximate.", "A shell's centre is the mean energy of the middle 80% of its filled states, over all its element's atoms, and its marks are the means around their 10% and 90% points. Its count includes its share of the bonds, so a formally empty shell has one too.", "Energies are from the Fermi level, and states are counted down to −17 eV. A shell may have gaps between its marks, so its centre is a mean and needn't be a level. Weight in a distant band can pull a mark far out, and the centre too.", "Densities of states are of both spins, and are converged to about 5%, except beside narrow peaks and in dips. Those at the Fermi level are averaged over about 0.1 eV, so beside a steep edge they take in its tail.", "The rest of the states lies in shells that aren't named, such as most elements' outer s, or in no orbital, as between the atoms. Most metals' empty p shells aren't projected on, so their neighbours' counts and shares take in part of that weight.", "These states are calculated without spin–orbit coupling, which would split Ta 5d.", "The remaining notes are on the crystal's structure and ground state.", "Without a U, r²SCAN can turn an insulating sulfide or selenide with moments into a metal, as r²SCAN did GaV₄S₈ in our tests, though most such metals had no gap in HSE06 either.", "r²SCAN can give a metal moments that are too large, or that the real one lacks, and can choose the wrong order."], "caution": "Some of these results are doubtful; see the notes after them.", "structure": {"cell": {"a": 5.756, "c": 12.579}, "sites": [["Ti", "2c", "1/3", "2/3", 0.25], ["Ta", "2a", 0, 0, 0], ["Ta", "4f", "1/3", "2/3", 0.5018], ["S", "12i", 0.0014, 0.3331, 0.125]], "relaxed_in": "r²SCAN", "starting_structure": "a guess, made by putting other elements into another crystal's structure, and relaxing or resizing it with learned potentials"}, "values": {"filled_shells": {"Ti 3d": {"electrons_per_atom": 2.8, "centre_eV": -2.86, "lower_mark_eV": -7.9, "upper_mark_eV": -0.5}, "Ta 5d": {"electrons_per_atom": 4.0, "centre_eV": null, "lower_mark_eV": null, "upper_mark_eV": -1.0}, "S 3p": {"electrons_per_atom": 4.5, "centre_eV": -4.75, "lower_mark_eV": -6.8, "upper_mark_eV": -2.9}}, "states_at_the_fermi_level_per_eV_per_atom": 0.079, "mean_states_per_eV_per_atom_in_ranges_from_the_fermi_level": {"−1.5 to 0 eV": 0.39, "−0.3 to 0 eV": 0.052, "0 to 0.3 eV": 0.3, "0 to 1.5 eV": 0.42}, "shares_at_the_fermi_level_percent": {"Ti 3d": 70, "Ta 5d": 18, "S 3p": 6, "the rest": 6}, "states_at_the_fermi_level_per_eV_per_atom_of_its_element": {"Ti 3d": 0.55, "Ta 5d": 0.047, "S 3p": 0.008}}, "ground_state": {"method": "r²SCAN", "program": "our DFT code", "energy_above_hull_meV_per_atom": 0, "magnetic_order": "ferromagnetic", "kind_of_order_is_decided_in_this_method": false}, "notes_on_the_results": {"notes": ["Part of Ta 5d lies far down, among the s bands, which pull its lower mark down to −10.2 eV, and can pull its centre too, which comes out at −3.77 eV, so neither is given as a value.", "Averaged over about 0.1 eV, the curve that gives the ranges' means has 0.152 at its own Fermi level, so the figures at the Fermi level depend much on how the states are smeared and sampled.", "Within 1.5 eV of the Fermi level the density of states, per eV and atom and averaged over about 0.1 eV, is highest (0.72) at +1.35 eV. Within 1.5 eV of the Fermi level it is lowest (0.047) at −0.15 eV.", "The remaining notes are on the crystal's structure and ground state.", "The magnetic order is undecided, since the lowest states are too close to rank with confidence."]}, "run_times": {"this_property": ["Our DFT code, r²SCAN single point with density of states (20 atoms, 147 k-points, 1,014-point k-mesh for the density of states, spin-polarised): 4.1 min on 16 vCPUs (AMD EPYC)."]}}